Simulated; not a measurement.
{"what": "One Ar atom of 25 eV hits bare Si(100), with buckled dimers (p(2×2)), after adding 13.5 F per nm², along the normal, as an ion from a plasma would", "aimed_at": "a point 0.1 Å from the highest Si atom", "series": "Other records change one of the energy, the projectile, the angle, the aim and the surface.", "method": "Born–Oppenheimer dynamics on r²SCAN forces from plane-wave PAW DFT in VASP, at a cutoff of 400 eV, with the PAW files Si_GW, H_GW, F_GW_new and Ar_GW, the Γ point, Gaussian smearing of 0.08 eV and no dipole correction. Our script moved the atoms by velocity Verlet, with a varying time step. The slab was relaxed in r²SCAN, to forces of 0.04 eV/Å, and starts at rest, with no thermal or zero-point motion. The Ar arrives as a neutral atom with 25 eV far from the surface, and stands for an ion that has been neutralised on its way in. The atoms at the slab's back are on weak springs, with friction and a mass of at least 16 daltons, so that they take up the shock as a deep solid would. Atoms over 6.1 Å to the side of the first contact have a weaker friction, which takes up what would have spread sideways, unless the projectile has touched them or they're off their sites. Spin-polarised states are tried as atoms come loose. They're also tried every 70 steps while a bond is broken. If a trial's state is lower, and the atom or group that gains the moment is loose, that gets the difference back as motion, having been pulled back by too high a state. Otherwise the difference is lost. Whatever comes clear of the slab is taken out of the cell, and its energy is corrected for the rest of its way by calculating it and the slab apart. The run ends 60 fs after the last atom had 1 eV or was on its way out, or at a limit of time or steps. It goes on for up to 510 fs after the hardest collision while a halogen, or a projectile heavier than He, is driven in and most of the energy is potential, since it may then rebound. If a bond has changed, an atom other than H is over 2 Å from its place, or the slab has gained or lost an atom, it's then relaxed with its back held, which is a sudden quench.", "surface": "The slab was cut from the bulk crystal, with 7 atomic layers and an H-capped back. The lowest 2 layers and their H are held. The p(2×2) buckling stands in for the real face's closely related c(4×2). The modified layer is the lowest of 15,369 structures that a search on learned potentials tried, of which r²SCAN+rVV10 in our DFT code relaxed and ranked the best. It needn't be the form that a plasma leaves. For this impact it was repeated sideways, to 2 times the area. The cell is Si₁₁₂F₃₂H₃₂, over 236 Å², and 10.9 Å thick. Here only 64 atoms count as its back, and the rest are free. Before the impact, as judged by distance, 32 of the cell's 32 F atoms are already bonded to the host (as 4 SiF, 8 SiF₂ and 4 SiF₃).", "known_errors": "This is one trajectory, and no yield or mean. The first collision changes smoothly with the aim and the energy, but what leaves and what damage stays can change wholly with a shift of a few tenths of an Å, as a real surface's vibrations would bring. The surface is undamaged, where one under a plasma is soon disordered. The electrons stay in their ground state, so an ion's neutralisation energy and any heating of the electrons are left out. Along the part of its path that lies no more than 1 Å outside the slab, Lindhard and Scharff's formula puts the projectile's loss to them at 0.3 eV (1% of its energy), which is only a rough guide for so slow an atom. The usual cells' sizes and frictions were tested with the learned potential NEP89 and a ZBL repulsion, on 780 impacts of Ar at 25 to 75 eV on 13 surfaces, against cells of about 800 to 1,500 atoms, which for the amorphous ones were wider but no deeper. The projectile's fate was the same in 97%, and the energy that it kept differed by a mean 0.4% of the impact's. Where either cell lost an atom off its top, both lost as many in about 70%. The counts of broken bonds differed by 28% of their mean. This sort of impact hasn't been checked against measurements.", "depths": "Depths count down from the host's top, which is the highest atom of its own elements in the slab at rest, outside any loose molecule, and are negative above that. Bonds are judged by distance.", "first_atoms_near_the_line_of_flight_in_r²SCAN": [{"atom": "F", "depth_Å": -0.78, "off_the_line_by_Å": 1.3, "bonded_to": "1 Si", "its_shortest_bond_Å": 1.6, "Bader_charge_e": -0.83}, {"atom": "F", "depth_Å": -0.59, "off_the_line_by_Å": 1.5, "bonded_to": "1 Si", "its_shortest_bond_Å": 1.59, "Bader_charge_e": -0.83}, {"atom": "Si", "depth_Å": 0.0, "off_the_line_by_Å": 0.1, "bonded_to": "2 Si and 2 F", "its_shortest_bond_Å": 1.59, "Bader_charge_e": 1.69}, {"atom": "Si", "depth_Å": 2.37, "off_the_line_by_Å": 0.18, "bonded_to": "4 Si", "its_shortest_bond_Å": 2.33}], "outcome_in_r²SCAN": "The Ar is reflected, and keeps 2.20 eV (8.8% of its energy). Knocked off the top: SiF₂. Once relaxed, atoms of the slab that have moved by over 1 Å: 3 F (the deepest began 0.5 Å beneath the host's top). The furthest move is 1.97 Å. Bonds between its remaining atoms that are broken: none. New ones: 1 Si–Si (2.30 Å).", "the_trajectory_in_r²SCAN": {"fs": 569, "steps": 208, "the_projectile's_greatest_depth_Å": -1.31, "its_closest_approaches_Å": {"F": 1.81, "Si": 1.56}, "what_came_clear": [{"what": "Ar", "through": "the top", "clear_after_fs": 123, "kinetic_energy_far_away_eV": 2.2, "degrees_from_the_normal": 23, "turned_by_degrees": 157, "cost_of_the_rest_of_its_way_when_taken_out_eV": 0.01}, {"what": "SiF₂", "through": "the top", "clear_after_fs": 509, "from_depths_Å": [0.0, -0.6, -0.8], "kinetic_energy_far_away_eV": 2.43, "degrees_from_the_normal": 18, "cost_of_the_rest_of_its_way_when_taken_out_eV": 0.02, "kinetic_energy_of_spinning_and_vibrating_then_eV": 0.66}], "greatest_kinetic_energy_of_one_of_the_slab's_atoms_eV": {"Si": {"in_the_trajectory": 7.42, "from_a_head-on_collision_of_two_free_atoms": 24.24}, "F": {"in_the_trajectory": 4.24, "from_a_head-on_collision_of_two_free_atoms": 21.84}}, "where_the_energy_is_at_the_end_eV": {"the_motion_of_all_that_left": 5.29, "the_motion_of_all_that_stayed": 4.44, "potential_energy": 6.68, "taken_up_by_friction": 9.04, "lost_by_the_total's_error": -0.44}, "some_steps": {"columns": ["fs", "the projectile's depth, Å", "its kinetic energy, eV", "its nearest atom, Å", "the slab's kinetic energy, eV", "the potential energy, eV"], "rows": [[1.2, -3.75, 25.03, "F 3.23", 0.0, -0.03], [7.1, -3.1, 24.86, "F 2.65", 0.0, 0.15], [13.1, -2.45, 23.13, "F 2.13", 0.05, 1.83], [19.6, -1.81, 15.39, "F 1.81", 1.56, 8.07], [24.7, -1.46, 5.39, "Si 1.56", 6.74, 12.99], [36.4, -1.33, 0.89, "Si 2.14", 11.52, 12.75], [60.0, -1.78, 1.87, "F 2.74", 10.98, 12.28], [81.4, -2.38, 2.14, "F 2.72", 7.62, 15.34], [102.4, -3.01, 2.2, "F 3.11", 8.13, 14.4], [123.1, -3.63, 2.21, "F 3.65", 8.69, 13.37], [165.1, null, null, null, 7.69, 13.65], [542.2, null, null, null, 4.3, 7.23]]}}, "the_hardest_collision": {"about": "The step with the greatest force on the projectile, before anything had left. Its potential energy counts from the slab at rest and the projectile far away, and is a single point in each method on r²SCAN's structures. ", "fs": 24.7, "depth_Å": -1.46, "nearest_atom": "Si", "distance_Å": 1.56, "r²SCAN_force_eV_per_Å": 38.9, "the_projectile's_kinetic_energy_eV": 5.39, "potential_energy_eV": {"r²SCAN": 12.99, "r²SCAN+rVV10": 12.84, "PBEsol": 12.35, "RPBE": 13.52}, "the_methods'_spread": "1.17 eV, which is 5% of the impact's energy"}, "afterwards": {"about": "The slab was relaxed in r²SCAN to forces of 0.05 eV/Å, which can leave a few tenths of an eV of strain. The lasting energy is that of this slab, and of each atom or group that was taken out, relaxed and at rest, over the untouched slab's and the free projectile's. The other methods' are single points on r²SCAN's structures. One k-point couples the damage to its periodic images, so each method's value includes +0.01 eV, by which a shifted 2×2 mesh changes r²SCAN's on the same structures.", "lasting_energy_eV (negative is downhill)": {"r²SCAN": 2.05, "r²SCAN+rVV10": 2.35, "PBEsol": 1.91, "RPBE": 1.14}, "methods_on_its_sign": "they agree", "starting_places_with_no_like_atom_within_1_Å": "1 Si and 5 F", "the_furthest_moves_of_over_1_Å": ["F from -1.68 -3.01 0.98 to -0.87 -1.21 0.95", "F from 1.13 2.60 -0.54 to 1.60 2.33 0.33", "F from 3.28 2.53 0.93 to 3.76 3.41 1.13"]}, "starting_structure": {"about": "36 atoms at and beneath the first contact, relaxed in r²SCAN. All places are in Cartesian Å, with x and y from the aim, and z from the host's top. The line of flight crosses x = y = 0 at z = 0.00.", "cell": [[10.872, 10.872, 0.0], [-10.872, 10.872, 0.0], [0.0, 0.0, 24.9]], "r²SCAN_gap_on_these_k-points_eV": 1.62, "atoms": ["F -1.68 -3.01 0.98", "F 3.28 2.53 0.93", "F 1.29 -0.11 0.78", "F 1.56 -3.60 0.70", "F -0.86 1.23 0.59", "F -0.97 4.36 0.53", "F 4.32 -0.94 0.50", "F -3.47 1.03 0.39", "F 2.15 4.71 0.37", "F 4.20 -4.02 0.35", "Si -0.09 -0.03 0.00", "Si -1.03 -2.13 -0.19", "Si 2.54 3.30 -0.23", "F -4.46 -3.15 -0.53", "F 1.13 2.60 -0.54", "Si 1.05 -3.25 -0.78", "F -2.50 -4.98 -0.81", "Si -4.03 1.87 -0.85", "Si -1.37 4.74 -0.96", "F 2.97 0.66 -1.01", "Si 3.97 -0.62 -1.02", "Si 2.79 -2.31 -2.12", "Si -2.49 3.08 -2.14", "Si 0.28 -4.99 -2.16", "Si -5.19 0.40 -2.23", "Si 3.51 3.65 -2.31", "Si -1.87 -1.82 -2.35", "Si -0.17 -0.07 -2.37", "Si -3.75 -0.93 -3.48", "Si -1.14 1.74 -3.52", "Si -1.04 -3.63 -3.59", "Si 1.58 -0.97 -3.61", "Si 0.27 3.14 -4.81", "Si 2.95 0.48 -4.86", "Si -2.50 0.44 -4.92", "Si 0.29 -2.33 -5.00"]}, "run_times": ["r²SCAN relaxation in VASP (176 atoms): 3,871 s on 32 vCPUs (AMD EPYC).", "single points of a free atom or molecule in VASP, in several spin states (r²SCAN), 2 runs (1 to 3 atoms): 32 to 76 s each on 16 vCPUs (AMD EPYC, Intel Xeon).", "a leg of a r²SCAN trajectory in VASP, 4 runs (177 atoms): 5,256 to 7,327 s each on 32 vCPUs (AMD EPYC).", "single points in VASP (r²SCAN, r²SCAN+rVV10, PBEsol, RPBE), 3 runs (173 to 177 atoms): 474 to 694 s each on 32 vCPUs (AMD EPYC, Intel Xeon).", "single points of a free atom or molecule in VASP, in several spin states (r²SCAN, r²SCAN+rVV10, PBEsol, RPBE), 2 runs (1 to 3 atoms): 54 to 91 s each on 16 vCPUs (AMD EPYC, Intel Xeon).", "r²SCAN relaxation in VASP, after an impact (173 atoms): 4,758 s on 32 vCPUs (AMD EPYC).", "r²SCAN relaxation in VASP, after an impact (3 atoms): 353 s on 4 vCPUs (AMD EPYC).", "single point in VASP (r²SCAN), 2 runs (173 to 176 atoms): 671 to 701 s each on 32 vCPUs (AMD EPYC).", "r²SCAN single point in VASP, with Bader's charges by critic2 (176 atoms): 1,008 s on 32 vCPUs (AMD EPYC)."]}